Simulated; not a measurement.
{"material": "Ama2 Sr₂SnS₄(100) on P4₂/nmc ZrO₂(100)", "family": "junctions of semiconductors and insulators", "design": {"substrate": "ZrO2 P4_2/nmc", "film": "Sr2SnS4", "fit": 1}, "method": "One abrupt interface between two stoichiometric slabs in vacuum, at 0 K, with the film strained to the substrate. Indices are on the axes of each space group's standard setting. Each crystal was relaxed beforehand in r²SCAN+rVV10 in VASP. The learned potential PET-MAD ranked its faces and endings, and with D3 chose the arrangement, and but for magnetic metals and some other magnets set the film's thinning and inner displacements and each slab's far face, which DFT holds as they are. r²SCAN+rVV10 in our DFT code (PAW, 480 eV, dipole correction) relaxed up to 6 Å on each side of the interface, and the same atoms of each slab alone, for up to three pairs of endings. The values are those of the pair with the highest work of separation less the cost of its two cuts, which is the potential's less what the bare slabs gain in DFT. Band edges are those of the unstrained bulk crystals in HSE06, plus any spin–orbit shift from r²SCAN in VASP, lined up by the atoms' potentials in each slab's middle, and followed to the interface along any field there.", "check_against_measurements": {"summary": "The valence offsets were compared with published measurements on 103 pairs, whatever face was measured, and the conduction offsets on 40, many of them derived from measured gaps. They were 0.91 and 0.93 eV off (root mean square). Half of the valence offsets were within 0.38 eV, but 19 missed by over 1 eV, and the worst by 3.9 eV. Sorted afterwards, those with a face that is said to be made neutral by a partly filled plane, or with a warning of a field, did no better than predicting no change, and those with a gap of over 6 eV were about 1.2 eV off. The work and the dipole are unchecked. About a fifth of the library was added after this comparison: most of its magnets, ordered alloys and semimetals, every crystal of over 24 atoms, and those with Pr, Nd or a noble gas.", "properties": {"valence offset": {"bar": "missed, with a mean error in a change of 0.92 eV, against a bar of 0.35 and 1.76 for predicting no change", "least_change_taken_as_resolved": "0.95 eV"}, "conduction offset": {"bar": "missed, with a mean error in a change of 0.70 eV, against a bar of 0.35 and 1.42 for predicting no change", "least_change_taken_as_resolved": "0.95 eV"}}}, "warnings": ["Nothing tests how far the two crystals would react in time, or whether this interface could be grown. Other faces, endings or oxygen contents can give very different values."], "caution": "Some of these results are doubtful; see the notes after them.", "substrate": {"formula": "ZrO2", "space_group": "P4_2/nmc", "lattice_lengths_A": [3.596, 3.596, 5.201], "face": "(100)", "cells_in_the_ending": 1, "outer_planes_before_relaxing": "ZrO₂, ZrO₂ at 1.8 Å", "on_the_relaxed_bare_face": "each element's outermost atom lies at a depth of 0.0 Å for O and 0.3 Å for Zr", "hse06_gap_eV": 5.69, "r2scan_rvv10_gap_without_spin_orbit_coupling_eV": 4.58, "spin_orbit_coupling_included": true, "bare_ionisation_energy_eV": 7.11, "bare_electron_affinity_eV": 1.42}, "film": {"formula": "Sr2SnS4", "space_group": "Ama2", "lattice_lengths_A": [9.994, 10.327, 7.275], "face": "(100)", "cells_in_the_ending": 2, "outer_planes_before_relaxing": "Sr, S₂ at 0.5 Å, Sr₂Sn₂S₄ at 2.5 Å", "on_the_relaxed_bare_face": "each element's outermost atom lies at a depth of 0.0 Å for Sr, 0.2 Å for S and 2.0 Å for Sn", "note": "The lattice lengths are the unstrained crystal's, and the bare levels the strained film's.", "hse06_gap_eV": 3.59, "r2scan_rvv10_gap_without_spin_orbit_coupling_eV": 3.03, "spin_orbit_coupling_included": true, "bare_ionisation_energy_eV": 5.58, "bare_electron_affinity_eV": 1.99}, "fit": "2 cells of Sr₂SnS₄(100) on 4 of ZrO₂(100), with [001] along [010], in 74.8 Å² and 188 atoms; the film is strained by +0.7% and −1.1% in the plane and +0.4% along its normal", "values": {"valence_offset_eV": 1.07, "conduction_offset_eV": -1.03, "work_of_separation_J_per_m2": 0.88, "shortest_distance_across_A": 2.43, "interface_dipole_eV": -0.46, "alignment": "straddling (type I), with the lower conduction edge in Sr₂SnS₄ and the higher valence edge in Sr₂SnS₄"}, "standard_errors": {}, "definitions": {"valence_offset_eV": "The film's valence edge less the substrate's.", "conduction_offset_eV": "The film's conduction edge less the substrate's.", "work_of_separation_J_per_m2": "The energy to part the interface into two relaxed slabs, with the film still strained.", "shortest_distance_across_A": "The shortest distance between an atom of the substrate and one of the film.", "interface_dipole_eV": "How far joining raises the film's levels against the substrate's, from where a common vacuum level puts them."}, "search": ["the learned potential PET-MAD, with D3's dispersion, relaxed 32 placings, and has a work of separation of 0.92 J/m² for this one", "ZrO₂ ends, before relaxing and in one cell of its face, in ZrO₂, ZrO₂ at 1.8 Å", "Sr₂SnS₄(100) is made neutral by a partly filled outer plane, and ends, before relaxing and in 2 cells of its face, in Sr, S₂ at 0.5 Å, Sr₂Sn₂S₄ at 2.5 Å"], "other_endings": [], "bonding": "shortest distance across 2.43 Å (Sr–O, the film's atom first); contacts within 1.17 times their covalent radii and 0.7 Å of both atoms' shortest: Sr–O 4.0 per nm² at 2.43–2.72 Å, S–Zr 2.7 per nm² at 2.68 Å", "structure": {"cell_A": [[7.192, 0.0, 0.0], [0.0, 10.402, 0.0], [0.0, 0.0, 53.76]], "symbols": "Zr O O Zr O O Zr O O Zr O O Zr O O Zr O O Zr O O Zr O O Zr O O Zr O O Zr O O Zr O O Zr O O Zr O O Zr O O Zr O O Zr O O Zr O O Zr O O Zr O O Zr O O Zr O O Zr O O Zr O O Zr O O Zr O O Zr O O Zr O O Zr O O Zr O O Zr O O Zr O O Zr O O Zr O O Zr O O Zr O O Zr O O Zr O O Zr O O Zr O O Zr O O Zr O O Zr O O Zr O O Sr S S Sr Sn S S Sr Sn S S S S Sr Sr S S Sr Sn S S Sr Sn S S S S Sr Sr S S Sr Sn S S Sr Sn S S S S Sr Sr S S Sr Sn S S Sr Sn S S S S Sr", "substrate_atoms": 132, "positions_from_the_learned_potential_A": [[7.19, 2.11, 7.53], [1.8, 0.98, 7.19], [1.8, 3.43, 7.24], [1.8, 9.96, 8.79], [0.0, 0.75, 9.05], [7.19, 3.39, 9.08], [0.0, 2.55, 11.02], [1.8, 1.6, 11.01], [1.8, 4.19, 10.86], [1.8, 0.0, 12.7], [0.0, 1.04, 12.7], [0.0, 3.64, 12.7], [0.0, 2.6, 14.5], [1.8, 1.56, 14.5], [1.8, 4.16, 14.5], [1.8, 0.0, 16.3], [0.0, 1.04, 16.3], [0.0, 3.64, 16.3], [0.0, 2.6, 18.09], [1.8, 1.56, 18.09], [1.8, 4.16, 18.09], [1.8, 0.0, 19.89], [0.0, 1.04, 19.89], [0.0, 3.64, 19.89], [7.16, 2.52, 21.58], [1.8, 1.64, 21.59], [1.94, 4.21, 21.76], [1.74, 10.08, 23.67], [7.15, 0.86, 23.42], [7.18, 3.51, 23.38], [7.15, 2.25, 24.99], [1.68, 1.09, 25.35], [1.74, 3.61, 25.25], [7.19, 7.31, 7.53], [1.8, 6.18, 7.19], [1.8, 8.63, 7.24], [1.8, 4.76, 8.79], [0.0, 5.95, 9.05], [7.19, 8.59, 9.08], [0.0, 7.75, 11.02], [1.8, 6.8, 11.01], [1.8, 9.39, 10.86], [1.8, 5.2, 12.7], [0.0, 6.24, 12.7], [0.0, 8.84, 12.7], [0.0, 7.8, 14.5], [1.8, 6.76, 14.5], [1.8, 9.36, 14.5], [1.8, 5.2, 16.3], [0.0, 6.24, 16.3], [0.0, 8.84, 16.3], [0.0, 7.8, 18.09], [1.8, 6.76, 18.09], [1.8, 9.36, 18.09], [1.8, 5.2, 19.89], [0.0, 6.24, 19.89], [0.0, 8.84, 19.89], [0.01, 7.77, 21.6], [1.79, 6.78, 21.65], [1.75, 9.38, 21.69], [1.84, 4.97, 23.69], [0.04, 6.1, 23.62], [7.14, 8.73, 23.46], [7.14, 7.61, 25.14], [1.86, 6.32, 25.46], [1.79, 8.8, 25.24], [3.6, 2.11, 7.53], [5.39, 0.98, 7.19], [5.39, 3.43, 7.24], [5.39, 9.96, 8.79], [3.6, 0.75, 9.05], [3.59, 3.39, 9.08], [3.6, 2.55, 11.02], [5.39, 1.6, 11.01], [5.39, 4.19, 10.86], [5.39, 0.0, 12.7], [3.6, 1.04, 12.7], [3.6, 3.64, 12.7], [3.6, 2.6, 14.5], [5.39, 1.56, 14.5], [5.39, 4.16, 14.5], [5.39, 0.0, 16.3], [3.6, 1.04, 16.3], [3.6, 3.64, 16.3], [3.6, 2.6, 18.09], [5.39, 1.56, 18.09], [5.39, 4.16, 18.09], [5.39, 0.0, 19.89], [3.6, 1.04, 19.89], [3.6, 3.64, 19.89], [3.61, 2.62, 21.66], [5.36, 1.57, 21.64], [5.35, 4.21, 21.73], [5.32, 10.17, 23.65], [3.49, 0.85, 23.53], [3.78, 3.48, 23.69], [3.41, 2.15, 25.2], [5.32, 1.31, 25.24], [6.06, 3.88, 25.59], [3.6, 7.31, 7.53], [5.39, 6.18, 7.19], [5.39, 8.63, 7.24], [5.39, 4.76, 8.79], [3.6, 5.95, 9.05], [3.59, 8.59, 9.08], [3.6, 7.75, 11.02], [5.39, 6.8, 11.01], [5.39, 9.39, 10.86], [5.39, 5.2, 12.7], [3.6, 6.24, 12.7], [3.6, 8.84, 12.7], [3.6, 7.8, 14.5], [5.39, 6.76, 14.5], [5.39, 9.36, 14.5], [5.39, 5.2, 16.3], [3.6, 6.24, 16.3], [3.6, 8.84, 16.3], [3.6, 7.8, 18.09], [5.39, 6.76, 18.09], [5.39, 9.36, 18.09], [5.39, 5.2, 19.89], [3.6, 6.24, 19.89], [3.6, 8.84, 19.89], [3.62, 7.74, 21.58], [5.41, 6.8, 21.6], [5.37, 9.39, 21.69], [5.49, 4.9, 23.87], [3.62, 6.08, 23.53], [3.57, 8.7, 23.42], [3.59, 7.51, 25.04], [5.35, 6.41, 25.38], [5.33, 8.9, 25.25], [4.83, 10.2, 46.57], [6.79, 1.96, 46.28], [3.72, 7.47, 46.39], [1.63, 7.88, 44.31], [1.3, 2.05, 44.58], [6.35, 9.29, 44.44], [3.01, 0.35, 44.45], [5.11, 3.14, 44.07], [5.12, 7.19, 44.47], [2.51, 4.11, 44.74], [6.81, 5.54, 44.5], [0.15, 2.04, 42.45], [3.78, 7.18, 42.46], [4.94, 10.06, 41.98], [1.38, 4.81, 42.02], [0.12, 7.7, 41.43], [3.72, 2.5, 41.43], [1.6, 1.66, 39.47], [1.51, 7.74, 39.47], [6.24, 0.39, 39.47], [3.2, 9.43, 39.47], [5.19, 6.86, 39.47], [5.11, 2.54, 39.47], [2.65, 5.59, 39.47], [6.8, 4.23, 39.47], [0.13, 7.7, 37.51], [3.72, 2.5, 37.51], [4.93, 10.06, 36.96], [1.33, 4.85, 36.96], [0.12, 2.02, 36.4], [3.72, 7.22, 36.4], [1.61, 8.08, 34.45], [1.52, 1.96, 34.45], [6.24, 9.31, 34.45], [3.22, 0.29, 34.45], [5.2, 2.88, 34.45], [5.12, 7.16, 34.45], [2.65, 4.11, 34.45], [6.82, 5.49, 34.45], [0.11, 1.99, 32.51], [3.71, 7.22, 32.51], [5.04, 10.12, 31.86], [1.38, 4.88, 31.93], [0.21, 7.83, 31.51], [3.75, 2.47, 31.49], [1.54, 1.35, 29.86], [1.51, 7.79, 29.48], [6.14, 0.48, 29.09], [3.27, 9.37, 29.35], [5.12, 6.85, 29.85], [4.99, 2.52, 29.42], [2.6, 5.65, 29.35], [6.62, 4.25, 29.64], [6.99, 7.7, 27.79], [3.22, 2.7, 27.79], [0.85, 4.86, 27.15]], "relaxed_positions_A": [[7.19, 2.11, 7.53], [1.8, 0.98, 7.19], [1.8, 3.43, 7.24], [1.8, 9.96, 8.79], [0.0, 0.75, 9.05], [7.19, 3.39, 9.08], [0.0, 2.55, 11.02], [1.8, 1.6, 11.01], [1.8, 4.19, 10.86], [1.8, 0.0, 12.7], [0.0, 1.04, 12.7], [0.0, 3.64, 12.7], [0.0, 2.6, 14.5], [1.8, 1.56, 14.5], [1.8, 4.16, 14.5], [1.8, 0.0, 16.3], [0.0, 1.04, 16.3], [0.0, 3.64, 16.3], [0.0, 2.6, 18.09], [1.8, 1.56, 18.09], [1.8, 4.16, 18.09], [1.8, 0.0, 19.89], [0.0, 1.04, 19.89], [0.0, 3.64, 19.89], [7.16, 2.52, 21.58], [1.8, 1.63, 21.59], [1.94, 4.2, 21.76], [1.75, 10.08, 23.67], [7.16, 0.87, 23.41], [7.18, 3.52, 23.39], [7.16, 2.25, 24.98], [1.69, 1.09, 25.35], [1.74, 3.6, 25.26], [7.19, 7.31, 7.53], [1.8, 6.18, 7.19], [1.8, 8.63, 7.24], [1.8, 4.76, 8.79], [0.0, 5.95, 9.05], [7.19, 8.59, 9.08], [0.0, 7.75, 11.02], [1.8, 6.8, 11.01], [1.8, 9.39, 10.86], [1.8, 5.2, 12.7], [0.0, 6.24, 12.7], [0.0, 8.84, 12.7], [0.0, 7.8, 14.5], [1.8, 6.76, 14.5], [1.8, 9.36, 14.5], [1.8, 5.2, 16.3], [0.0, 6.24, 16.3], [0.0, 8.84, 16.3], [0.0, 7.8, 18.09], [1.8, 6.76, 18.09], [1.8, 9.36, 18.09], [1.8, 5.2, 19.89], [0.0, 6.24, 19.89], [0.0, 8.84, 19.89], [0.01, 7.77, 21.6], [1.79, 6.77, 21.65], [1.76, 9.37, 21.69], [1.84, 4.97, 23.68], [0.04, 6.11, 23.6], [7.14, 8.74, 23.46], [7.15, 7.61, 25.13], [1.84, 6.31, 25.45], [1.79, 8.79, 25.25], [3.6, 2.11, 7.53], [5.39, 0.98, 7.19], [5.39, 3.43, 7.24], [5.39, 9.96, 8.79], [3.6, 0.75, 9.05], [3.59, 3.39, 9.08], [3.6, 2.55, 11.02], [5.39, 1.6, 11.01], [5.39, 4.19, 10.86], [5.39, 0.0, 12.7], [3.6, 1.04, 12.7], [3.6, 3.64, 12.7], [3.6, 2.6, 14.5], [5.39, 1.56, 14.5], [5.39, 4.16, 14.5], [5.39, 0.0, 16.3], [3.6, 1.04, 16.3], [3.6, 3.64, 16.3], [3.6, 2.6, 18.09], [5.39, 1.56, 18.09], [5.39, 4.16, 18.09], [5.39, 0.0, 19.89], [3.6, 1.04, 19.89], [3.6, 3.64, 19.89], [3.61, 2.61, 21.66], [5.37, 1.57, 21.64], [5.35, 4.2, 21.73], [5.33, 10.16, 23.65], [3.5, 0.87, 23.51], [3.78, 3.49, 23.69], [3.42, 2.15, 25.19], [5.33, 1.3, 25.23], [6.05, 3.87, 25.58], [3.6, 7.31, 7.53], [5.39, 6.18, 7.19], [5.39, 8.63, 7.24], [5.39, 4.76, 8.79], [3.6, 5.95, 9.05], [3.59, 8.59, 9.08], [3.6, 7.75, 11.02], [5.39, 6.8, 11.01], [5.39, 9.39, 10.86], [5.39, 5.2, 12.7], [3.6, 6.24, 12.7], [3.6, 8.84, 12.7], [3.6, 7.8, 14.5], [5.39, 6.76, 14.5], [5.39, 9.36, 14.5], [5.39, 5.2, 16.3], [3.6, 6.24, 16.3], [3.6, 8.84, 16.3], [3.6, 7.8, 18.09], [5.39, 6.76, 18.09], [5.39, 9.36, 18.09], [5.39, 5.2, 19.89], [3.6, 6.24, 19.89], [3.6, 8.84, 19.89], [3.62, 7.74, 21.59], [5.41, 6.8, 21.6], [5.37, 9.38, 21.7], [5.49, 4.9, 23.85], [3.62, 6.1, 23.52], [3.57, 8.71, 23.44], [3.6, 7.51, 25.04], [5.36, 6.4, 25.37], [5.34, 8.89, 25.25], [4.81, 10.2, 46.6], [6.77, 1.96, 46.31], [3.71, 7.47, 46.42], [1.62, 7.88, 44.34], [1.28, 2.05, 44.61], [6.34, 9.29, 44.47], [3.0, 0.35, 44.47], [5.09, 3.14, 44.1], [5.11, 7.19, 44.5], [2.49, 4.11, 44.76], [6.79, 5.54, 44.52], [0.13, 2.04, 42.48], [3.77, 7.17, 42.48], [4.92, 10.06, 42.01], [1.36, 4.8, 42.05], [0.11, 7.7, 41.45], [3.7, 2.5, 41.45], [1.58, 1.65, 39.49], [1.49, 7.74, 39.5], [6.23, 0.39, 39.5], [3.18, 9.43, 39.49], [5.18, 6.86, 39.49], [5.09, 2.54, 39.5], [2.63, 5.59, 39.5], [6.78, 4.23, 39.49], [0.11, 7.69, 37.54], [3.71, 2.49, 37.54], [4.91, 10.05, 36.98], [1.31, 4.85, 36.98], [0.11, 2.02, 36.43], [3.7, 7.22, 36.43], [1.59, 8.08, 34.48], [1.5, 1.96, 34.48], [6.23, 9.31, 34.48], [3.21, 0.29, 34.47], [5.19, 2.87, 34.48], [5.1, 7.16, 34.48], [2.63, 4.11, 34.48], [6.8, 5.49, 34.47], [0.09, 1.99, 32.53], [3.69, 7.22, 32.54], [5.03, 10.11, 31.88], [1.37, 4.87, 31.94], [0.19, 7.83, 31.54], [3.73, 2.48, 31.52], [1.53, 1.37, 29.87], [1.5, 7.8, 29.5], [6.12, 0.48, 29.11], [3.25, 9.38, 29.38], [5.12, 6.85, 29.85], [4.97, 2.52, 29.44], [2.59, 5.66, 29.36], [6.62, 4.23, 29.65], [6.99, 7.68, 27.8], [3.21, 2.71, 27.8], [0.86, 4.85, 27.14]], "largest_force_eV_per_A": 0.057}, "notes_on_the_results": {"warnings": ["Sr₂SnS₄'s bare levels, and so the dipole, are those of its partly filled plane, and may be far from a real surface's. So may the line-up, where the crystals hardly bond."]}, "run_times": ["structure search with the learned potential PET-MAD and D3 (188 atoms): 409 s on 16 vCPUs (Intel Xeon).", "r²SCAN+rVV10 potentials and edges of a bulk crystal in our DFT code, 2 runs (6 to 14 atoms): 4 to 10 s each on 16 vCPUs (AMD EPYC).", "HSE06 band edges of a bulk crystal in our DFT code, 2 runs (6 to 14 atoms): 6 to 14 s each on 16 vCPUs (AMD EPYC).", "r²SCAN+rVV10 relaxation of a slab in our DFT code, 3 runs (56 to 188 atoms): 61 to 238 s each on 16 vCPUs (Intel Xeon).", "r²SCAN+rVV10 single point of a slab in our DFT code, 3 runs (56 to 188 atoms): 36 to 179 s each on 16 vCPUs (Intel Xeon)."]}